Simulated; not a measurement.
{"series": "Thermal ALD from Ni(Me-amd)2 and SiCl4 and then H2", "what_changes": "the film or its face", "about": "These values are gathered from the members' own records, and the series may have further members that aren't given here. A pair of members is compared in the methods that have both. The methods disagree on it if two put it in opposite orders, each by more than any stated margin, and it's otherwise too close to tell if one is within that margin. Signs are counted likewise. A percentage is null where the mean size is within the margin. Agreement between methods doesn't show that they're right.", "quantities": [{"quantity": "the lowest temperature at which the precursor by itself goes on depositing its metal, or a carbide, nitride, oxide or phosphide of it, in K", "methods_and_checks": ["Our own mean-field simulations of thermal ALD on one face of the film, every 25 °C from 50 to 650 °C, with rate constants from plane-wave DFT: rev-vdW-DF2's structures and vibrations, and each functional's single points. Doses are 10 Pa of the precursor for 2 s and 100 Pa of each co-reactant for 10 s. optB88-vdW is close kin to rev-vdW-DF2, and RPBE has no dispersion, which can give a molecule a false barrier to landing. The model has only the film's own surface and buries free carbon only where a quantity says so, so it can miss the decomposition that ends a real window. It assumes that by-products never return, so that an uphill cycle can run, that a dose of Si or B limits itself, and that just one layer of a compound film can react in a cycle, and mixes freely. It also assumes that H and a co-reactant's own species don't crowd the precursor's, though in DFT's layers they do. Many windows rest on that, so a note gives rev-vdW-DF2's value with shared crowding where it differs. Each cycle has its own list of steps, whose choice can change a carbon-bearing precursor's growth hundreds of times, and decide whether there is any. A full layer can jam, since a step's products need their whole size in it, which can give a false lack of growth. Growth can be very sensitive to those sizes: making one residue 7% smaller cut one cycle's a hundredfold, and giving fragments that differ only in H their own sizes, in place of one, moved some onsets by over 200 K, in several functionals alike. Growth counts as the film's where it's near its composition, the precursor doesn't go on depositing with its residues, and no one foreign solid stays favoured, with over one atom a nm² of its foreign elements on the face, through all the doses (in unlimited growth, the precursor's) of the last cycle, or of most of the last ones where they swing. One usually is after some dose, so a real film may be impure. Growth doesn't count as self-limited where a longer dose of the precursor, or of a co-reactant with Al or Zn, was found to raise the deposit steeply, to several layers. All four functionals put every checked deposition from a halide, a carbonyl or RuO4 too far uphill, by about half of its enthalpy's mean size, so a lack of growth, or etching, may be false even where they agree. This model missed our pass mark against published processes (70% of each outcome right, and temperatures within 50 K, better than guessing their median and 75% in order). So did an earlier version, whose cases guided its changes. It ran at its own doses, on flat faces, and is fitted to no case, but wasn't built blind to any. Growth counted, self-limited or not, at any temperature that the paper tried, unless one foreign solid stayed favoured. The figures are rev-vdW-DF2's. Its new cases are too few for a pass. Of 6 processes that grew the metal, it grew it in 3, but all of those are just old cases with one more dose. In 6 that grew an oxide or a nitride, it grew no metal, but nothing else either. For 7 precursors, its temperatures of decomposition were a mean 219 K from the published ones (42% of the absolute temperature; +162 K with its sign), or 120 K (23%; +40 K) if their carbon can become graphite, against 85 K for guessing their median. Many of the published ones are only upper bounds, and one is disputed. On the old cases, which are no test of the changes, it grew the metal in 19 of the 24 that did (RPBE in 4, and rev-vdW-DF2 in 2 if every adsorbate crowds every other), and wrongly in 3 of the 11 that didn't. It was off by 78 K (16%; +58 K) in 18 lowest reported temperatures of growth, against 47 K for guessing, and by 267 K (50%; +255 K) in 8 of decomposition, or 126 K (24%; +37 K) with graphite, against 86 K. Temperatures outside 50 to 650 °C count as those ends, and without graphite 9 of the 15 precursors didn't decompose below 650 °C. Most of the processes that grew the metal burn the ligands of Ru, Rh or Ir, and none confirms the model's growth from a chloride, or of a silicide or an aluminide. The model also missed our pass mark on published processes for Co, Cu, Ni, Pt, W and four nitrides, with no silicide or aluminide among them. They were listed beforehand, but the model was then changed after runs on closely related cycles, and a few weren't calculated. In rev-vdW-DF2 it grew the metal in 13 of 15 that did (7 if every adsorbate crowds every other, and 4 in RPBE), though two of those were only a Cu precursor's own decomposition. The count stayed at 13 until more of nitrogen's steps were added, which made it 14, but that came after these results had been seen, so the gain is no test. It grew the metal in just 2 of 12 more that had been set aside as poorer tests. It grew a conducting nitride in 2 of 10 that did, and only from 450 °C. Of 28 that gave an oxide, another nitride or nothing, it wrongly grew the conductor in 11 (4 with that crowding), and nothing in 14. With O₂ or O₃ as the only co-reactant, all 12 processes of Co, Cu, Ni and W really gave oxides, but it gave the metal in 7. It was off by a mean 122 K (23% of the absolute temperature; +89 K with its sign) in 11 lowest reported temperatures of growth, most of all on the nitrides, against 79 K for guessing their median. In 11 temperatures of decomposition, many only bounds and none on Cu or Ni, it was off by 264 K (51%; +264 K), or 135 K (26%; +84 K) with graphite, against 66 K. Those figures count as 650 °C the 2 that didn't grow below that, and the 7 that didn't decompose (1 with graphite)."], "members": [{"member": "NiSi(010)", "note": "Any metal from the precursor by itself grows at this compound face's rates, though it would soon cover the face, so such growth may be false. As the precursor lands, a ligand already lets go of much of its hold on the metal, so its binding includes that, and its first barriers aren't those of the whole molecule. Whether a search finds such a form is partly chance, and can make similar precursors' binding differ by over 2 eV. The precursor's carbon has no sink in the model's main runs, so any that stays shuts the face, and limits the growth by assumption. A lack of deposition by the precursor alone, or a window's upper end, is therefore no sign that it's stable. In the other limit, if its carbon can also become graphite with no barrier, which may be too easy, the precursor alone first goes on depositing at 175 °C in rev-vdW-DF2. Only bare C atoms and chains become graphite, so any other fragments can jam the face, and delay that by over 100 K. Near or below the simulated amounts of Ni*, DFT's layers rebuild the face or react, so their saturation is unsure, and a real face may go on reacting.", "rev-vdW-DF2": 448.0, "r²SCAN+rVV10": 473.0, "optB88-vdW": 448.0, "RPBE": 423.0}, {"member": "NiSi(111)", "note": "With shared crowding, 448 K. Any metal from the precursor by itself grows at this compound face's rates, though it would soon cover the face, so such growth may be false. As the precursor lands, a ligand already lets go of much of its hold on the metal, so its binding includes that, and its first barriers aren't those of the whole molecule. Whether a search finds such a form is partly chance, and can make similar precursors' binding differ by over 2 eV. The precursor's carbon has no sink in the model's main runs, so any that stays shuts the face, and limits the growth by assumption. A lack of deposition by the precursor alone, or a window's upper end, is therefore no sign that it's stable. In the other limit, if its carbon can also become graphite with no barrier, which may be too easy, the precursor alone first goes on depositing at 150 °C in rev-vdW-DF2. Only bare C atoms and chains become graphite, so any other fragments can jam the face, and delay that by over 100 K.", "rev-vdW-DF2": 423.0, "r²SCAN+rVV10": 423.0, "optB88-vdW": 448.0, "RPBE": 523.0}, {"member": "NiSi₂(111)", "note": "With shared crowding, 748 K. Any metal from the precursor by itself grows at this compound face's rates, though it would soon cover the face, so such growth may be false. As the precursor lands, a ligand already lets go of much of its hold on the metal, so its binding includes that, and its first barriers aren't those of the whole molecule. Whether a search finds such a form is partly chance, and can make similar precursors' binding differ by over 2 eV. The precursor's carbon has no sink in the model's main runs, so any that stays shuts the face, and limits the growth by assumption. A lack of deposition by the precursor alone, or a window's upper end, is therefore no sign that it's stable. In the other limit, if its carbon can also become graphite with no barrier, which may be too easy, the precursor alone first goes on depositing at 325 °C in rev-vdW-DF2. Only bare C atoms and chains become graphite, so any other fragments can jam the face, and delay that by over 100 K. Near or below the simulated amounts of Ni*, DFT's layers rebuild the face or react, so their saturation is unsure, and a real face may go on reacting.", "rev-vdW-DF2": 598.0, "r²SCAN+rVV10": 623.0, "optB88-vdW": 573.0, "RPBE": 673.0}, {"member": "δ-Ni₂Si(100)", "note": "Perhaps lower in rev-vdW-DF2, r²SCAN+rVV10, optB88-vdW and RPBE. Any metal from the precursor by itself grows at this compound face's rates, though it would soon cover the face, so such growth may be false. As the precursor lands, a ligand already lets go of much of its hold on the metal, so its binding includes that, and its first barriers aren't those of the whole molecule. Whether a search finds such a form is partly chance, and can make similar precursors' binding differ by over 2 eV. The precursor's carbon has no sink in the model's main runs, so any that stays shuts the face, and limits the growth by assumption. A lack of deposition by the precursor alone, or a window's upper end, is therefore no sign that it's stable. In the other limit, if its carbon can also become graphite with no barrier, which may be too easy, the precursor alone first goes on depositing at 50 °C in rev-vdW-DF2. Only bare C atoms and chains become graphite, so any other fragments can jam the face, and delay that by over 100 K.", "rev-vdW-DF2": 323.0, "r²SCAN+rVV10": 323.0, "optB88-vdW": 323.0, "RPBE": 323.0}], "agreement": {"margin": 25.0, "all methods but RPBE": {"on_each_member's_sign": {"agree": 4, "disagree": 0}, "on_each_pair's_order": {"agree": 5, "disagree": 0, "too_close_to_tell": 1}}, "all methods": {"on_each_member's_sign": {"agree": 4, "disagree": 0}, "on_each_pair's_order": {"agree": 5, "disagree": 1}}, "r²SCAN+rVV10 against rev-vdW-DF2": {"on_each_member's_sign": {"agree": 4, "disagree": 0}, "on_each_pair's_order": {"agree": 5, "disagree": 0, "too_close_to_tell": 1}, "mean_difference": 12.5, "mean_absolute_difference_as_percent_of_the_mean_size": 2.8, "mean_absolute_difference_in_changes_between_members_as_percent_of_their_mean_size": 11.8}, "optB88-vdW against rev-vdW-DF2": {"on_each_member's_sign": {"agree": 4, "disagree": 0}, "on_each_pair's_order": {"agree": 5, "disagree": 0, "too_close_to_tell": 1}, "mean_difference": 0.0, "mean_absolute_difference_as_percent_of_the_mean_size": 2.8, "mean_absolute_difference_in_changes_between_members_as_percent_of_their_mean_size": 17.6}, "RPBE against rev-vdW-DF2": {"on_each_member's_sign": {"agree": 4, "disagree": 0}, "on_each_pair's_order": {"agree": 5, "disagree": 0, "too_close_to_tell": 1}, "mean_difference": 37.5, "mean_absolute_difference_as_percent_of_the_mean_size": 11.2, "mean_absolute_difference_in_changes_between_members_as_percent_of_their_mean_size": 52.9}}}, {"quantity": "the lowest temperature at which one dose of the precursor by itself leaves a C atom a nm² in broken ligands, in K", "methods_and_checks": ["Our own mean-field simulations of thermal ALD on one face of the film, every 25 °C from 50 to 650 °C, with rate constants from plane-wave DFT: rev-vdW-DF2's structures and vibrations, and each functional's single points. Doses are 10 Pa of the precursor for 2 s and 100 Pa of each co-reactant for 10 s. optB88-vdW is close kin to rev-vdW-DF2, and RPBE has no dispersion, which can give a molecule a false barrier to landing. The model has only the film's own surface and buries free carbon only where a quantity says so, so it can miss the decomposition that ends a real window. It assumes that by-products never return, so that an uphill cycle can run, that a dose of Si or B limits itself, and that just one layer of a compound film can react in a cycle, and mixes freely. It also assumes that H and a co-reactant's own species don't crowd the precursor's, though in DFT's layers they do. Many windows rest on that, so a note gives rev-vdW-DF2's value with shared crowding where it differs. Each cycle has its own list of steps, whose choice can change a carbon-bearing precursor's growth hundreds of times, and decide whether there is any. A full layer can jam, since a step's products need their whole size in it, which can give a false lack of growth. Growth can be very sensitive to those sizes: making one residue 7% smaller cut one cycle's a hundredfold, and giving fragments that differ only in H their own sizes, in place of one, moved some onsets by over 200 K, in several functionals alike. Growth counts as the film's where it's near its composition, the precursor doesn't go on depositing with its residues, and no one foreign solid stays favoured, with over one atom a nm² of its foreign elements on the face, through all the doses (in unlimited growth, the precursor's) of the last cycle, or of most of the last ones where they swing. One usually is after some dose, so a real film may be impure. Growth doesn't count as self-limited where a longer dose of the precursor, or of a co-reactant with Al or Zn, was found to raise the deposit steeply, to several layers. All four functionals put every checked deposition from a halide, a carbonyl or RuO4 too far uphill, by about half of its enthalpy's mean size, so a lack of growth, or etching, may be false even where they agree. This model missed our pass mark against published processes (70% of each outcome right, and temperatures within 50 K, better than guessing their median and 75% in order). So did an earlier version, whose cases guided its changes. It ran at its own doses, on flat faces, and is fitted to no case, but wasn't built blind to any. Growth counted, self-limited or not, at any temperature that the paper tried, unless one foreign solid stayed favoured. The figures are rev-vdW-DF2's. Its new cases are too few for a pass. Of 6 processes that grew the metal, it grew it in 3, but all of those are just old cases with one more dose. In 6 that grew an oxide or a nitride, it grew no metal, but nothing else either. For 7 precursors, its temperatures of decomposition were a mean 219 K from the published ones (42% of the absolute temperature; +162 K with its sign), or 120 K (23%; +40 K) if their carbon can become graphite, against 85 K for guessing their median. Many of the published ones are only upper bounds, and one is disputed. On the old cases, which are no test of the changes, it grew the metal in 19 of the 24 that did (RPBE in 4, and rev-vdW-DF2 in 2 if every adsorbate crowds every other), and wrongly in 3 of the 11 that didn't. It was off by 78 K (16%; +58 K) in 18 lowest reported temperatures of growth, against 47 K for guessing, and by 267 K (50%; +255 K) in 8 of decomposition, or 126 K (24%; +37 K) with graphite, against 86 K. Temperatures outside 50 to 650 °C count as those ends, and without graphite 9 of the 15 precursors didn't decompose below 650 °C. Most of the processes that grew the metal burn the ligands of Ru, Rh or Ir, and none confirms the model's growth from a chloride, or of a silicide or an aluminide. The model also missed our pass mark on published processes for Co, Cu, Ni, Pt, W and four nitrides, with no silicide or aluminide among them. They were listed beforehand, but the model was then changed after runs on closely related cycles, and a few weren't calculated. In rev-vdW-DF2 it grew the metal in 13 of 15 that did (7 if every adsorbate crowds every other, and 4 in RPBE), though two of those were only a Cu precursor's own decomposition. The count stayed at 13 until more of nitrogen's steps were added, which made it 14, but that came after these results had been seen, so the gain is no test. It grew the metal in just 2 of 12 more that had been set aside as poorer tests. It grew a conducting nitride in 2 of 10 that did, and only from 450 °C. Of 28 that gave an oxide, another nitride or nothing, it wrongly grew the conductor in 11 (4 with that crowding), and nothing in 14. With O₂ or O₃ as the only co-reactant, all 12 processes of Co, Cu, Ni and W really gave oxides, but it gave the metal in 7. It was off by a mean 122 K (23% of the absolute temperature; +89 K with its sign) in 11 lowest reported temperatures of growth, most of all on the nitrides, against 79 K for guessing their median. In 11 temperatures of decomposition, many only bounds and none on Cu or Ni, it was off by 264 K (51%; +264 K), or 135 K (26%; +84 K) with graphite, against 66 K. Those figures count as 650 °C the 2 that didn't grow below that, and the 7 that didn't decompose (1 with graphite)."], "members": [{"member": "NiSi(010)", "note": "Perhaps lower in rev-vdW-DF2, r²SCAN+rVV10, optB88-vdW and RPBE. With shared crowding, 348 K. Any metal from the precursor by itself grows at this compound face's rates, though it would soon cover the face, so such growth may be false. As the precursor lands, a ligand already lets go of much of its hold on the metal, so its binding includes that, and its first barriers aren't those of the whole molecule. Whether a search finds such a form is partly chance, and can make similar precursors' binding differ by over 2 eV. The precursor's carbon has no sink in the model's main runs, so any that stays shuts the face, and limits the growth by assumption. A lack of deposition by the precursor alone, or a window's upper end, is therefore no sign that it's stable. In the other limit, if its carbon can also become graphite with no barrier, which may be too easy, the precursor alone first goes on depositing at 175 °C in rev-vdW-DF2. Only bare C atoms and chains become graphite, so any other fragments can jam the face, and delay that by over 100 K. Near or below the simulated amounts of Ni*, DFT's layers rebuild the face or react, so their saturation is unsure, and a real face may go on reacting.", "rev-vdW-DF2": 323.0, "r²SCAN+rVV10": 323.0, "optB88-vdW": 323.0, "RPBE": 323.0}, {"member": "NiSi(111)", "note": "Perhaps lower in rev-vdW-DF2, r²SCAN+rVV10, optB88-vdW and RPBE. Any metal from the precursor by itself grows at this compound face's rates, though it would soon cover the face, so such growth may be false. As the precursor lands, a ligand already lets go of much of its hold on the metal, so its binding includes that, and its first barriers aren't those of the whole molecule. Whether a search finds such a form is partly chance, and can make similar precursors' binding differ by over 2 eV. The precursor's carbon has no sink in the model's main runs, so any that stays shuts the face, and limits the growth by assumption. A lack of deposition by the precursor alone, or a window's upper end, is therefore no sign that it's stable. In the other limit, if its carbon can also become graphite with no barrier, which may be too easy, the precursor alone first goes on depositing at 150 °C in rev-vdW-DF2. Only bare C atoms and chains become graphite, so any other fragments can jam the face, and delay that by over 100 K.", "rev-vdW-DF2": 323.0, "r²SCAN+rVV10": 323.0, "optB88-vdW": 323.0, "RPBE": 323.0}, {"member": "NiSi₂(111)", "note": "Perhaps lower in rev-vdW-DF2, r²SCAN+rVV10, optB88-vdW and RPBE. With shared crowding, 398 K. Any metal from the precursor by itself grows at this compound face's rates, though it would soon cover the face, so such growth may be false. As the precursor lands, a ligand already lets go of much of its hold on the metal, so its binding includes that, and its first barriers aren't those of the whole molecule. Whether a search finds such a form is partly chance, and can make similar precursors' binding differ by over 2 eV. The precursor's carbon has no sink in the model's main runs, so any that stays shuts the face, and limits the growth by assumption. A lack of deposition by the precursor alone, or a window's upper end, is therefore no sign that it's stable. In the other limit, if its carbon can also become graphite with no barrier, which may be too easy, the precursor alone first goes on depositing at 325 °C in rev-vdW-DF2. Only bare C atoms and chains become graphite, so any other fragments can jam the face, and delay that by over 100 K. Near or below the simulated amounts of Ni*, DFT's layers rebuild the face or react, so their saturation is unsure, and a real face may go on reacting.", "rev-vdW-DF2": 323.0, "r²SCAN+rVV10": 323.0, "optB88-vdW": 323.0, "RPBE": 323.0}, {"member": "δ-Ni₂Si(100)", "note": "Perhaps lower in rev-vdW-DF2, r²SCAN+rVV10, optB88-vdW and RPBE. Any metal from the precursor by itself grows at this compound face's rates, though it would soon cover the face, so such growth may be false. As the precursor lands, a ligand already lets go of much of its hold on the metal, so its binding includes that, and its first barriers aren't those of the whole molecule. Whether a search finds such a form is partly chance, and can make similar precursors' binding differ by over 2 eV. The precursor's carbon has no sink in the model's main runs, so any that stays shuts the face, and limits the growth by assumption. A lack of deposition by the precursor alone, or a window's upper end, is therefore no sign that it's stable. In the other limit, if its carbon can also become graphite with no barrier, which may be too easy, the precursor alone first goes on depositing at 50 °C in rev-vdW-DF2. Only bare C atoms and chains become graphite, so any other fragments can jam the face, and delay that by over 100 K.", "rev-vdW-DF2": 323.0, "r²SCAN+rVV10": 323.0, "optB88-vdW": 323.0, "RPBE": 323.0}], "agreement": {"margin": 25.0, "all methods but RPBE": {"on_each_member's_sign": {"agree": 4, "disagree": 0}, "on_each_pair's_order": {"agree": 0, "disagree": 0, "too_close_to_tell": 6}}, "all methods": {"on_each_member's_sign": {"agree": 4, "disagree": 0}, "on_each_pair's_order": {"agree": 0, "disagree": 0, "too_close_to_tell": 6}}, "r²SCAN+rVV10 against rev-vdW-DF2": {"on_each_member's_sign": {"agree": 4, "disagree": 0}, "on_each_pair's_order": {"agree": 0, "disagree": 0, "too_close_to_tell": 6}, "mean_difference": 0.0, "mean_absolute_difference_as_percent_of_the_mean_size": 0.0, "mean_absolute_difference_in_changes_between_members_as_percent_of_their_mean_size": null}, "optB88-vdW against rev-vdW-DF2": {"on_each_member's_sign": {"agree": 4, "disagree": 0}, "on_each_pair's_order": {"agree": 0, "disagree": 0, "too_close_to_tell": 6}, "mean_difference": 0.0, "mean_absolute_difference_as_percent_of_the_mean_size": 0.0, "mean_absolute_difference_in_changes_between_members_as_percent_of_their_mean_size": null}, "RPBE against rev-vdW-DF2": {"on_each_member's_sign": {"agree": 4, "disagree": 0}, "on_each_pair's_order": {"agree": 0, "disagree": 0, "too_close_to_tell": 6}, "mean_difference": 0.0, "mean_absolute_difference_as_percent_of_the_mean_size": 0.0, "mean_absolute_difference_in_changes_between_members_as_percent_of_their_mean_size": null}}}, {"quantity": "the lowest temperature at which the precursor by itself goes on depositing if its carbon can also become graphite with no barrier, in K", "methods_and_checks": ["Our own mean-field simulations of thermal ALD on one face of the film, every 25 °C from 50 to 650 °C, with rate constants from plane-wave DFT: rev-vdW-DF2's structures and vibrations, and each functional's single points. Doses are 10 Pa of the precursor for 2 s and 100 Pa of each co-reactant for 10 s. optB88-vdW is close kin to rev-vdW-DF2, and RPBE has no dispersion, which can give a molecule a false barrier to landing. The model has only the film's own surface and buries free carbon only where a quantity says so, so it can miss the decomposition that ends a real window. It assumes that by-products never return, so that an uphill cycle can run, that a dose of Si or B limits itself, and that just one layer of a compound film can react in a cycle, and mixes freely. It also assumes that H and a co-reactant's own species don't crowd the precursor's, though in DFT's layers they do. Many windows rest on that, so a note gives rev-vdW-DF2's value with shared crowding where it differs. Each cycle has its own list of steps, whose choice can change a carbon-bearing precursor's growth hundreds of times, and decide whether there is any. A full layer can jam, since a step's products need their whole size in it, which can give a false lack of growth. Growth can be very sensitive to those sizes: making one residue 7% smaller cut one cycle's a hundredfold, and giving fragments that differ only in H their own sizes, in place of one, moved some onsets by over 200 K, in several functionals alike. Growth counts as the film's where it's near its composition, the precursor doesn't go on depositing with its residues, and no one foreign solid stays favoured, with over one atom a nm² of its foreign elements on the face, through all the doses (in unlimited growth, the precursor's) of the last cycle, or of most of the last ones where they swing. One usually is after some dose, so a real film may be impure. Growth doesn't count as self-limited where a longer dose of the precursor, or of a co-reactant with Al or Zn, was found to raise the deposit steeply, to several layers. All four functionals put every checked deposition from a halide, a carbonyl or RuO4 too far uphill, by about half of its enthalpy's mean size, so a lack of growth, or etching, may be false even where they agree. This model missed our pass mark against published processes (70% of each outcome right, and temperatures within 50 K, better than guessing their median and 75% in order). So did an earlier version, whose cases guided its changes. It ran at its own doses, on flat faces, and is fitted to no case, but wasn't built blind to any. Growth counted, self-limited or not, at any temperature that the paper tried, unless one foreign solid stayed favoured. The figures are rev-vdW-DF2's. Its new cases are too few for a pass. Of 6 processes that grew the metal, it grew it in 3, but all of those are just old cases with one more dose. In 6 that grew an oxide or a nitride, it grew no metal, but nothing else either. For 7 precursors, its temperatures of decomposition were a mean 219 K from the published ones (42% of the absolute temperature; +162 K with its sign), or 120 K (23%; +40 K) if their carbon can become graphite, against 85 K for guessing their median. Many of the published ones are only upper bounds, and one is disputed. On the old cases, which are no test of the changes, it grew the metal in 19 of the 24 that did (RPBE in 4, and rev-vdW-DF2 in 2 if every adsorbate crowds every other), and wrongly in 3 of the 11 that didn't. It was off by 78 K (16%; +58 K) in 18 lowest reported temperatures of growth, against 47 K for guessing, and by 267 K (50%; +255 K) in 8 of decomposition, or 126 K (24%; +37 K) with graphite, against 86 K. Temperatures outside 50 to 650 °C count as those ends, and without graphite 9 of the 15 precursors didn't decompose below 650 °C. Most of the processes that grew the metal burn the ligands of Ru, Rh or Ir, and none confirms the model's growth from a chloride, or of a silicide or an aluminide. The model also missed our pass mark on published processes for Co, Cu, Ni, Pt, W and four nitrides, with no silicide or aluminide among them. They were listed beforehand, but the model was then changed after runs on closely related cycles, and a few weren't calculated. In rev-vdW-DF2 it grew the metal in 13 of 15 that did (7 if every adsorbate crowds every other, and 4 in RPBE), though two of those were only a Cu precursor's own decomposition. The count stayed at 13 until more of nitrogen's steps were added, which made it 14, but that came after these results had been seen, so the gain is no test. It grew the metal in just 2 of 12 more that had been set aside as poorer tests. It grew a conducting nitride in 2 of 10 that did, and only from 450 °C. Of 28 that gave an oxide, another nitride or nothing, it wrongly grew the conductor in 11 (4 with that crowding), and nothing in 14. With O₂ or O₃ as the only co-reactant, all 12 processes of Co, Cu, Ni and W really gave oxides, but it gave the metal in 7. It was off by a mean 122 K (23% of the absolute temperature; +89 K with its sign) in 11 lowest reported temperatures of growth, most of all on the nitrides, against 79 K for guessing their median. In 11 temperatures of decomposition, many only bounds and none on Cu or Ni, it was off by 264 K (51%; +264 K), or 135 K (26%; +84 K) with graphite, against 66 K. Those figures count as 650 °C the 2 that didn't grow below that, and the 7 that didn't decompose (1 with graphite)."], "members": [{"member": "NiSi(010)", "note": "Any metal from the precursor by itself grows at this compound face's rates, though it would soon cover the face, so such growth may be false. As the precursor lands, a ligand already lets go of much of its hold on the metal, so its binding includes that, and its first barriers aren't those of the whole molecule. Whether a search finds such a form is partly chance, and can make similar precursors' binding differ by over 2 eV. The precursor's carbon has no sink in the model's main runs, so any that stays shuts the face, and limits the growth by assumption. A lack of deposition by the precursor alone, or a window's upper end, is therefore no sign that it's stable. In the other limit, if its carbon can also become graphite with no barrier, which may be too easy, the precursor alone first goes on depositing at 175 °C in rev-vdW-DF2. Only bare C atoms and chains become graphite, so any other fragments can jam the face, and delay that by over 100 K. Near or below the simulated amounts of Ni*, DFT's layers rebuild the face or react, so their saturation is unsure, and a real face may go on reacting.", "rev-vdW-DF2": 448.0, "r²SCAN+rVV10": 473.0, "optB88-vdW": 448.0, "RPBE": 423.0}, {"member": "NiSi(111)", "note": "With shared crowding, 448 K. Any metal from the precursor by itself grows at this compound face's rates, though it would soon cover the face, so such growth may be false. As the precursor lands, a ligand already lets go of much of its hold on the metal, so its binding includes that, and its first barriers aren't those of the whole molecule. Whether a search finds such a form is partly chance, and can make similar precursors' binding differ by over 2 eV. The precursor's carbon has no sink in the model's main runs, so any that stays shuts the face, and limits the growth by assumption. A lack of deposition by the precursor alone, or a window's upper end, is therefore no sign that it's stable. In the other limit, if its carbon can also become graphite with no barrier, which may be too easy, the precursor alone first goes on depositing at 150 °C in rev-vdW-DF2. Only bare C atoms and chains become graphite, so any other fragments can jam the face, and delay that by over 100 K.", "rev-vdW-DF2": 423.0, "r²SCAN+rVV10": 423.0, "optB88-vdW": 448.0, "RPBE": 523.0}, {"member": "NiSi₂(111)", "note": "With shared crowding, 748 K. Any metal from the precursor by itself grows at this compound face's rates, though it would soon cover the face, so such growth may be false. As the precursor lands, a ligand already lets go of much of its hold on the metal, so its binding includes that, and its first barriers aren't those of the whole molecule. Whether a search finds such a form is partly chance, and can make similar precursors' binding differ by over 2 eV. The precursor's carbon has no sink in the model's main runs, so any that stays shuts the face, and limits the growth by assumption. A lack of deposition by the precursor alone, or a window's upper end, is therefore no sign that it's stable. In the other limit, if its carbon can also become graphite with no barrier, which may be too easy, the precursor alone first goes on depositing at 325 °C in rev-vdW-DF2. Only bare C atoms and chains become graphite, so any other fragments can jam the face, and delay that by over 100 K. Near or below the simulated amounts of Ni*, DFT's layers rebuild the face or react, so their saturation is unsure, and a real face may go on reacting.", "rev-vdW-DF2": 598.0, "r²SCAN+rVV10": 623.0, "optB88-vdW": 573.0, "RPBE": 673.0}, {"member": "δ-Ni₂Si(100)", "note": "Perhaps lower in rev-vdW-DF2, r²SCAN+rVV10, optB88-vdW and RPBE. Any metal from the precursor by itself grows at this compound face's rates, though it would soon cover the face, so such growth may be false. As the precursor lands, a ligand already lets go of much of its hold on the metal, so its binding includes that, and its first barriers aren't those of the whole molecule. Whether a search finds such a form is partly chance, and can make similar precursors' binding differ by over 2 eV. The precursor's carbon has no sink in the model's main runs, so any that stays shuts the face, and limits the growth by assumption. A lack of deposition by the precursor alone, or a window's upper end, is therefore no sign that it's stable. In the other limit, if its carbon can also become graphite with no barrier, which may be too easy, the precursor alone first goes on depositing at 50 °C in rev-vdW-DF2. Only bare C atoms and chains become graphite, so any other fragments can jam the face, and delay that by over 100 K.", "rev-vdW-DF2": 323.0, "r²SCAN+rVV10": 323.0, "optB88-vdW": 323.0, "RPBE": 323.0}], "agreement": {"margin": 25.0, "all methods but RPBE": {"on_each_member's_sign": {"agree": 4, "disagree": 0}, "on_each_pair's_order": {"agree": 5, "disagree": 0, "too_close_to_tell": 1}}, "all methods": {"on_each_member's_sign": {"agree": 4, "disagree": 0}, "on_each_pair's_order": {"agree": 5, "disagree": 1}}, "r²SCAN+rVV10 against rev-vdW-DF2": {"on_each_member's_sign": {"agree": 4, "disagree": 0}, "on_each_pair's_order": {"agree": 5, "disagree": 0, "too_close_to_tell": 1}, "mean_difference": 12.5, "mean_absolute_difference_as_percent_of_the_mean_size": 2.8, "mean_absolute_difference_in_changes_between_members_as_percent_of_their_mean_size": 11.8}, "optB88-vdW against rev-vdW-DF2": {"on_each_member's_sign": {"agree": 4, "disagree": 0}, "on_each_pair's_order": {"agree": 5, "disagree": 0, "too_close_to_tell": 1}, "mean_difference": 0.0, "mean_absolute_difference_as_percent_of_the_mean_size": 2.8, "mean_absolute_difference_in_changes_between_members_as_percent_of_their_mean_size": 17.6}, "RPBE against rev-vdW-DF2": {"on_each_member's_sign": {"agree": 4, "disagree": 0}, "on_each_pair's_order": {"agree": 5, "disagree": 0, "too_close_to_tell": 1}, "mean_difference": 37.5, "mean_absolute_difference_as_percent_of_the_mean_size": 11.2, "mean_absolute_difference_in_changes_between_members_as_percent_of_their_mean_size": 52.9}}}, {"quantity": "the width of the film's window of self-limited growth up to 400 °C, in K (25 for each temperature in it)", "methods_and_checks": ["Our own mean-field simulations of thermal ALD on one face of the film, every 25 °C from 50 to 650 °C, with rate constants from plane-wave DFT: rev-vdW-DF2's structures and vibrations, and each functional's single points. Doses are 10 Pa of the precursor for 2 s and 100 Pa of each co-reactant for 10 s. optB88-vdW is close kin to rev-vdW-DF2, and RPBE has no dispersion, which can give a molecule a false barrier to landing. The model has only the film's own surface and buries free carbon only where a quantity says so, so it can miss the decomposition that ends a real window. It assumes that by-products never return, so that an uphill cycle can run, that a dose of Si or B limits itself, and that just one layer of a compound film can react in a cycle, and mixes freely. It also assumes that H and a co-reactant's own species don't crowd the precursor's, though in DFT's layers they do. Many windows rest on that, so a note gives rev-vdW-DF2's value with shared crowding where it differs. Each cycle has its own list of steps, whose choice can change a carbon-bearing precursor's growth hundreds of times, and decide whether there is any. A full layer can jam, since a step's products need their whole size in it, which can give a false lack of growth. Growth can be very sensitive to those sizes: making one residue 7% smaller cut one cycle's a hundredfold, and giving fragments that differ only in H their own sizes, in place of one, moved some onsets by over 200 K, in several functionals alike. Growth counts as the film's where it's near its composition, the precursor doesn't go on depositing with its residues, and no one foreign solid stays favoured, with over one atom a nm² of its foreign elements on the face, through all the doses (in unlimited growth, the precursor's) of the last cycle, or of most of the last ones where they swing. One usually is after some dose, so a real film may be impure. Growth doesn't count as self-limited where a longer dose of the precursor, or of a co-reactant with Al or Zn, was found to raise the deposit steeply, to several layers. All four functionals put every checked deposition from a halide, a carbonyl or RuO4 too far uphill, by about half of its enthalpy's mean size, so a lack of growth, or etching, may be false even where they agree. This model missed our pass mark against published processes (70% of each outcome right, and temperatures within 50 K, better than guessing their median and 75% in order). So did an earlier version, whose cases guided its changes. It ran at its own doses, on flat faces, and is fitted to no case, but wasn't built blind to any. Growth counted, self-limited or not, at any temperature that the paper tried, unless one foreign solid stayed favoured. The figures are rev-vdW-DF2's. Its new cases are too few for a pass. Of 6 processes that grew the metal, it grew it in 3, but all of those are just old cases with one more dose. In 6 that grew an oxide or a nitride, it grew no metal, but nothing else either. For 7 precursors, its temperatures of decomposition were a mean 219 K from the published ones (42% of the absolute temperature; +162 K with its sign), or 120 K (23%; +40 K) if their carbon can become graphite, against 85 K for guessing their median. Many of the published ones are only upper bounds, and one is disputed. On the old cases, which are no test of the changes, it grew the metal in 19 of the 24 that did (RPBE in 4, and rev-vdW-DF2 in 2 if every adsorbate crowds every other), and wrongly in 3 of the 11 that didn't. It was off by 78 K (16%; +58 K) in 18 lowest reported temperatures of growth, against 47 K for guessing, and by 267 K (50%; +255 K) in 8 of decomposition, or 126 K (24%; +37 K) with graphite, against 86 K. Temperatures outside 50 to 650 °C count as those ends, and without graphite 9 of the 15 precursors didn't decompose below 650 °C. Most of the processes that grew the metal burn the ligands of Ru, Rh or Ir, and none confirms the model's growth from a chloride, or of a silicide or an aluminide. The model also missed our pass mark on published processes for Co, Cu, Ni, Pt, W and four nitrides, with no silicide or aluminide among them. They were listed beforehand, but the model was then changed after runs on closely related cycles, and a few weren't calculated. In rev-vdW-DF2 it grew the metal in 13 of 15 that did (7 if every adsorbate crowds every other, and 4 in RPBE), though two of those were only a Cu precursor's own decomposition. The count stayed at 13 until more of nitrogen's steps were added, which made it 14, but that came after these results had been seen, so the gain is no test. It grew the metal in just 2 of 12 more that had been set aside as poorer tests. It grew a conducting nitride in 2 of 10 that did, and only from 450 °C. Of 28 that gave an oxide, another nitride or nothing, it wrongly grew the conductor in 11 (4 with that crowding), and nothing in 14. With O₂ or O₃ as the only co-reactant, all 12 processes of Co, Cu, Ni and W really gave oxides, but it gave the metal in 7. It was off by a mean 122 K (23% of the absolute temperature; +89 K with its sign) in 11 lowest reported temperatures of growth, most of all on the nitrides, against 79 K for guessing their median. In 11 temperatures of decomposition, many only bounds and none on Cu or Ni, it was off by 264 K (51%; +264 K), or 135 K (26%; +84 K) with graphite, against 66 K. Those figures count as 650 °C the 2 that didn't grow below that, and the 7 that didn't decompose (1 with graphite)."], "members": [{"member": "NiSi(010)", "note": "Any metal from the precursor by itself grows at this compound face's rates, though it would soon cover the face, so such growth may be false. As the precursor lands, a ligand already lets go of much of its hold on the metal, so its binding includes that, and its first barriers aren't those of the whole molecule. Whether a search finds such a form is partly chance, and can make similar precursors' binding differ by over 2 eV. The precursor's carbon has no sink in the model's main runs, so any that stays shuts the face, and limits the growth by assumption. A lack of deposition by the precursor alone, or a window's upper end, is therefore no sign that it's stable. In the other limit, if its carbon can also become graphite with no barrier, which may be too easy, the precursor alone first goes on depositing at 175 °C in rev-vdW-DF2. Only bare C atoms and chains become graphite, so any other fragments can jam the face, and delay that by over 100 K. Near or below the simulated amounts of Ni*, DFT's layers rebuild the face or react, so their saturation is unsure, and a real face may go on reacting.", "rev-vdW-DF2": 0.0, "r²SCAN+rVV10": 0.0, "optB88-vdW": 0.0, "RPBE": 0.0}, {"member": "NiSi(111)", "note": "Any metal from the precursor by itself grows at this compound face's rates, though it would soon cover the face, so such growth may be false. As the precursor lands, a ligand already lets go of much of its hold on the metal, so its binding includes that, and its first barriers aren't those of the whole molecule. Whether a search finds such a form is partly chance, and can make similar precursors' binding differ by over 2 eV. The precursor's carbon has no sink in the model's main runs, so any that stays shuts the face, and limits the growth by assumption. A lack of deposition by the precursor alone, or a window's upper end, is therefore no sign that it's stable. In the other limit, if its carbon can also become graphite with no barrier, which may be too easy, the precursor alone first goes on depositing at 150 °C in rev-vdW-DF2. Only bare C atoms and chains become graphite, so any other fragments can jam the face, and delay that by over 100 K.", "rev-vdW-DF2": 0.0, "r²SCAN+rVV10": 0.0, "optB88-vdW": 0.0, "RPBE": 0.0}, {"member": "NiSi₂(111)", "note": "Any metal from the precursor by itself grows at this compound face's rates, though it would soon cover the face, so such growth may be false. As the precursor lands, a ligand already lets go of much of its hold on the metal, so its binding includes that, and its first barriers aren't those of the whole molecule. Whether a search finds such a form is partly chance, and can make similar precursors' binding differ by over 2 eV. The precursor's carbon has no sink in the model's main runs, so any that stays shuts the face, and limits the growth by assumption. A lack of deposition by the precursor alone, or a window's upper end, is therefore no sign that it's stable. In the other limit, if its carbon can also become graphite with no barrier, which may be too easy, the precursor alone first goes on depositing at 325 °C in rev-vdW-DF2. Only bare C atoms and chains become graphite, so any other fragments can jam the face, and delay that by over 100 K. Near or below the simulated amounts of Ni*, DFT's layers rebuild the face or react, so their saturation is unsure, and a real face may go on reacting.", "rev-vdW-DF2": 0.0, "r²SCAN+rVV10": 0.0, "optB88-vdW": 0.0, "RPBE": 0.0}, {"member": "δ-Ni₂Si(100)", "note": "Any metal from the precursor by itself grows at this compound face's rates, though it would soon cover the face, so such growth may be false. As the precursor lands, a ligand already lets go of much of its hold on the metal, so its binding includes that, and its first barriers aren't those of the whole molecule. Whether a search finds such a form is partly chance, and can make similar precursors' binding differ by over 2 eV. The precursor's carbon has no sink in the model's main runs, so any that stays shuts the face, and limits the growth by assumption. A lack of deposition by the precursor alone, or a window's upper end, is therefore no sign that it's stable. In the other limit, if its carbon can also become graphite with no barrier, which may be too easy, the precursor alone first goes on depositing at 50 °C in rev-vdW-DF2. Only bare C atoms and chains become graphite, so any other fragments can jam the face, and delay that by over 100 K.", "rev-vdW-DF2": 0.0, "r²SCAN+rVV10": 0.0, "optB88-vdW": 0.0, "RPBE": 0.0}], "agreement": {"margin": 25.0, "all methods but RPBE": {"on_each_member's_sign": {"agree": 0, "disagree": 0, "too_close_to_tell": 4}, "on_each_pair's_order": {"agree": 0, "disagree": 0, "too_close_to_tell": 6}}, "all methods": {"on_each_member's_sign": {"agree": 0, "disagree": 0, "too_close_to_tell": 4}, "on_each_pair's_order": {"agree": 0, "disagree": 0, "too_close_to_tell": 6}}, "r²SCAN+rVV10 against rev-vdW-DF2": {"on_each_member's_sign": {"agree": 0, "disagree": 0, "too_close_to_tell": 4}, "on_each_pair's_order": {"agree": 0, "disagree": 0, "too_close_to_tell": 6}, "mean_difference": 0.0, "mean_absolute_difference_as_percent_of_the_mean_size": null, "mean_absolute_difference_in_changes_between_members_as_percent_of_their_mean_size": null}, "optB88-vdW against rev-vdW-DF2": {"on_each_member's_sign": {"agree": 0, "disagree": 0, "too_close_to_tell": 4}, "on_each_pair's_order": {"agree": 0, "disagree": 0, "too_close_to_tell": 6}, "mean_difference": 0.0, "mean_absolute_difference_as_percent_of_the_mean_size": null, "mean_absolute_difference_in_changes_between_members_as_percent_of_their_mean_size": null}, "RPBE against rev-vdW-DF2": {"on_each_member's_sign": {"agree": 0, "disagree": 0, "too_close_to_tell": 4}, "on_each_pair's_order": {"agree": 0, "disagree": 0, "too_close_to_tell": 6}, "mean_difference": 0.0, "mean_absolute_difference_as_percent_of_the_mean_size": null, "mean_absolute_difference_in_changes_between_members_as_percent_of_their_mean_size": null}}}]}